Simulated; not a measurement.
{"material": "Fm-3m CaSe(100) on R-3 CaPtF₆(11-20)", "family": "junctions of semiconductors and insulators", "design": {"substrate": "CaPtF6", "film": "CaSe", "fit": 1}, "method": "One abrupt interface between two stoichiometric slabs in vacuum, at 0 K, with the film strained to the substrate. Indices are on the axes of each space group's standard setting. Each crystal was relaxed beforehand in r²SCAN+rVV10 in VASP. The learned potential PET-MAD ranked its faces and endings, and with D3 chose the arrangement, and but for magnetic metals and some other magnets set the film's thinning and inner displacements and each slab's far face, which DFT holds as they are. r²SCAN+rVV10 in our DFT code (PAW, 480 eV, dipole correction) relaxed up to 6 Å on each side of the interface, and the same atoms of each slab alone, for up to three pairs of endings. The values are those of the pair with the highest work of separation less the cost of its two cuts, which is the potential's less what the bare slabs gain in DFT. Band edges are those of the unstrained bulk crystals in HSE06, plus any spin–orbit shift from r²SCAN in VASP, lined up by the atoms' potentials in each slab's middle, and followed to the interface along any field there.", "check_against_measurements": {"summary": "The valence offsets were compared with published measurements on 103 pairs, whatever face was measured, and the conduction offsets on 40, many of them derived from measured gaps. They were 0.91 and 0.93 eV off (root mean square). Half of the valence offsets were within 0.38 eV, but 19 missed by over 1 eV, and the worst by 3.9 eV. Sorted afterwards, those with a face that is said to be made neutral by a partly filled plane, or with a warning of a field, did no better than predicting no change, and those with a gap of over 6 eV were about 1.2 eV off. The work and the dipole are unchecked. About a fifth of the library was added after this comparison: most of its magnets, ordered alloys and semimetals, every crystal of over 24 atoms, and those with Pr, Nd or a noble gas.", "properties": {"valence offset": {"bar": "missed, with a mean error in a change of 0.92 eV, against a bar of 0.35 and 1.76 for predicting no change", "least_change_taken_as_resolved": "0.95 eV"}, "conduction offset": {"bar": "missed, with a mean error in a change of 0.70 eV, against a bar of 0.35 and 1.42 for predicting no change", "least_change_taken_as_resolved": "0.95 eV"}}}, "known_limit": "Our DFT code often warns that a k-mesh, which is shifted off Γ, lacks the crystal's symmetry. For 107 bulk crystals with that warning, the HSE06 gaps were within 0.1 eV of VASP's. Its effect on the slabs is untested.", "warnings": ["Nothing tests how far the two crystals would react in time, or whether this interface could be grown. Other faces, endings or oxygen contents can give very different values."], "caution": "Some of these results are doubtful; see the notes after them.", "substrate": {"formula": "CaPtF6", "space_group": "R-3", "lattice_lengths_A": [5.068, 5.068, 14.946], "face": "(11-20)", "cells_in_the_ending": 1, "outer_planes_before_relaxing": "F, F₂ at 0.8 Å, CaPt at 1.6 Å, F₃ at 2.4 Å (the cut goes through a plane of F₃, and leaves it partly filled, with F)", "on_the_relaxed_bare_face": "each element's outermost atom lies at a depth of 0.0 Å for F, 1.7 Å for Pt and 2.1 Å for Ca", "hse06_gap_eV": 4.65, "r2scan_rvv10_gap_without_spin_orbit_coupling_eV": 3.16, "spin_orbit_coupling_included": true, "bare_ionisation_energy_eV": 9.47, "bare_electron_affinity_eV": 4.83}, "film": {"formula": "CaSe", "space_group": "Fm-3m", "lattice_lengths_A": [5.92, 5.92, 5.92], "face": "(100)", "cells_in_the_ending": 1, "outer_planes_before_relaxing": "CaSe, CaSe at 3.0 Å", "on_the_relaxed_bare_face": "each element's outermost atom lies at a depth of 0.0 Å for Se and 0.1 Å for Ca", "note": "The lattice lengths are the unstrained crystal's, and the bare levels the strained film's.", "hse06_gap_eV": 2.85, "r2scan_rvv10_gap_without_spin_orbit_coupling_eV": 2.46, "spin_orbit_coupling_included": true, "bare_ionisation_energy_eV": 5.02, "bare_electron_affinity_eV": 2.18}, "fit": "5 cells of CaSe(100) on 2 of CaPtF₆(11-20), with [001] along [1-10-1], in 87.5 Å² and 198 atoms; the film is strained by +2.4% and −2.5% in the plane and +0.3% along its normal", "values": {"valence_offset_eV": 2.41, "conduction_offset_eV": 0.61, "work_of_separation_J_per_m2": 0.81, "shortest_distance_across_A": 2.11, "interface_dipole_eV": -2.04, "alignment": "staggered (type II), with the lower conduction edge in CaPtF₆ and the higher valence edge in CaSe"}, "standard_errors": {}, "definitions": {"valence_offset_eV": "The film's valence edge less the substrate's.", "conduction_offset_eV": "The film's conduction edge less the substrate's.", "work_of_separation_J_per_m2": "The energy to part the interface into two relaxed slabs, with the film still strained.", "shortest_distance_across_A": "The shortest distance between an atom of the substrate and one of the film.", "interface_dipole_eV": "How far joining raises the film's levels against the substrate's, from where a common vacuum level puts them."}, "search": ["the learned potential PET-MAD, with D3's dispersion, relaxed 32 placings, and has a work of separation of 0.83 J/m² for this one", "CaPtF₆ ends, before relaxing and in one cell of its face, in F, F₂ at 0.8 Å, CaPt at 1.6 Å, F₃ at 2.4 Å (the cut goes through a plane of F₃, and leaves it partly filled, with F)", "CaSe ends, before relaxing and in one cell of its face, in CaSe, CaSe at 3.0 Å"], "other_endings": [], "bonding": "shortest distance across 2.11 Å (Ca–F, the film's atom first); contacts within 1.17 times their covalent radii and 0.7 Å of both atoms' shortest: Ca–F 5.7 per nm² at 2.11–2.26 Å, Se–Pt 1.1 per nm² at 2.35 Å", "structure": {"cell_A": [[5.777, 0.0, 0.0], [2.665, 15.137, 0.0], [0.0, 0.0, 53.76]], "symbols": "F F F Ca Pt F F F F F F Ca Pt F F F F F F Ca Pt F F F F F F Ca Pt F F F F F F Ca Pt F F F F F F Ca Pt F F F F F F Ca Pt F F F F F F Ca Pt F F F F F F Ca Pt F F F F F F Ca Pt F F F F F F Ca Pt F F F F F F Ca Pt F F F F F F Ca Pt F F F F F F Ca Pt F F F F F F Ca Pt F F F F F F Ca Pt F F F Ca Se Ca Se Ca Se Ca Se Ca Se Ca Se Ca Se Ca Se Ca Se Ca Se Ca Se Ca Se Ca Se Ca Se Ca Se Ca Se Ca Se Ca Se Ca Se Ca Se Ca Se Ca Se Ca Se Ca Se Ca Se Ca Se Ca Se Ca Se Ca Se Ca Se Ca Se Ca Se Ca Se Ca Se Ca Se", "substrate_atoms": 128, "positions_from_the_learned_potential_A": [[3.4, 6.73, 6.71], [3.16, 1.84, 7.32], [6.0, 7.05, 7.48], [3.57, 3.83, 8.35], [4.31, 7.63, 8.14], [1.26, 0.66, 8.9], [4.12, 5.9, 9.01], [5.61, 3.25, 8.97], [3.93, 0.89, 9.65], [1.2, 5.45, 9.79], [2.4, 3.14, 10.05], [7.1, 7.58, 10.6], [0.67, 3.78, 10.66], [4.72, 4.4, 11.27], [5.98, 2.1, 11.48], [3.25, 6.92, 11.62], [1.54, 4.36, 12.28], [3.2, 1.72, 12.33], [5.93, 6.95, 12.46], [3.56, 3.78, 13.17], [4.22, 7.57, 13.17], [1.18, 0.62, 13.88], [3.89, 5.85, 14.02], [5.49, 3.12, 14.14], [3.84, 0.66, 14.73], [1.0, 5.5, 14.85], [2.37, 3.17, 14.99], [7.11, 7.57, 15.7], [6.44, 3.78, 15.7], [4.74, 4.4, 16.41], [6.11, 2.07, 16.56], [3.27, 6.91, 16.67], [1.62, 4.44, 17.27], [3.22, 1.72, 17.38], [5.93, 6.95, 17.53], [3.56, 3.78, 18.24], [4.22, 7.57, 18.24], [1.18, 0.62, 18.94], [3.89, 5.85, 19.09], [5.49, 3.12, 19.21], [3.84, 0.66, 19.8], [1.0, 5.5, 19.91], [2.37, 3.17, 20.06], [7.11, 7.57, 20.77], [6.44, 3.78, 20.77], [4.74, 4.41, 21.48], [6.1, 2.08, 21.64], [3.42, 6.88, 21.55], [1.62, 4.43, 22.35], [3.55, 1.27, 22.44], [5.93, 6.57, 23.05], [3.51, 3.48, 23.07], [4.1, 7.24, 23.32], [0.99, 0.37, 23.51], [3.34, 5.62, 24.09], [5.22, 3.25, 24.44], [3.58, 0.0, 24.98], [1.22, 4.88, 25.74], [2.15, 2.48, 24.55], [2.51, 14.15, 24.91], [0.77, 2.96, 25.82], [5.19, 3.59, 27.09], [0.3, 1.05, 25.99], [2.16, 2.63, 27.15], [4.74, 14.3, 6.71], [4.5, 9.41, 7.32], [7.33, 14.61, 7.48], [4.91, 11.4, 8.35], [2.98, 0.06, 8.14], [2.6, 8.23, 8.9], [5.45, 13.47, 9.01], [6.94, 10.82, 8.97], [5.26, 8.45, 9.65], [2.53, 13.01, 9.79], [3.73, 10.71, 10.05], [5.77, 0.01, 10.6], [2.01, 11.35, 10.66], [6.05, 11.97, 11.27], [7.32, 9.66, 11.48], [4.58, 14.48, 11.62], [2.88, 11.93, 12.28], [4.53, 9.29, 12.33], [7.26, 14.52, 12.46], [4.89, 11.35, 13.17], [5.55, 15.14, 13.17], [2.52, 8.19, 13.88], [5.22, 13.42, 14.02], [6.82, 10.69, 14.14], [5.18, 8.23, 14.73], [2.33, 13.07, 14.85], [3.7, 10.73, 14.99], [8.44, 15.14, 15.7], [7.78, 11.35, 15.7], [6.07, 11.97, 16.41], [7.44, 9.64, 16.56], [4.6, 14.48, 16.67], [2.95, 12.01, 17.27], [4.55, 9.29, 17.38], [7.26, 14.52, 17.53], [4.89, 11.35, 18.24], [5.55, 15.14, 18.24], [2.52, 8.19, 18.94], [5.22, 13.42, 19.09], [6.82, 10.69, 19.21], [5.18, 8.23, 19.8], [2.33, 13.07, 19.91], [3.7, 10.73, 20.06], [8.44, 15.14, 20.77], [7.78, 11.35, 20.77], [6.07, 11.94, 21.53], [7.41, 9.65, 21.66], [4.69, 14.39, 21.47], [3.03, 11.91, 22.35], [4.83, 8.89, 22.57], [7.25, 14.13, 22.79], [4.96, 11.04, 23.22], [5.45, 14.81, 23.2], [2.34, 7.99, 23.62], [4.59, 13.23, 24.05], [6.42, 9.5, 24.76], [4.7, 7.53, 25.19], [6.93, 12.17, 24.61], [3.39, 10.45, 24.73], [6.88, 7.09, 25.21], [7.55, 10.72, 25.77], [5.93, 11.01, 26.84], [2.22, 8.99, 26.71], [2.73, 12.32, 26.57], [2.87, 1.71, 46.93], [5.76, 1.71, 47.05], [5.76, 1.71, 44.07], [2.87, 1.7, 44.04], [2.86, 1.7, 41.09], [5.75, 1.7, 41.09], [5.75, 1.7, 38.13], [2.86, 1.7, 38.13], [2.86, 1.7, 35.16], [5.75, 1.7, 35.16], [5.74, 1.7, 32.2], [2.85, 1.71, 32.24], [2.83, 1.75, 29.1], [5.71, 1.54, 29.41], [5.71, 4.73, 46.93], [2.82, 4.73, 47.05], [2.82, 4.74, 44.07], [5.71, 4.73, 44.04], [5.71, 4.73, 41.09], [2.82, 4.73, 41.09], [2.82, 4.73, 38.13], [5.71, 4.73, 38.13], [5.71, 4.73, 35.16], [2.82, 4.73, 35.16], [2.81, 4.75, 32.13], [5.7, 4.74, 32.22], [5.69, 4.61, 29.1], [2.81, 4.89, 29.29], [5.62, 10.79, 46.93], [2.73, 10.79, 47.05], [2.74, 10.79, 44.07], [5.62, 10.79, 44.04], [5.62, 10.79, 41.09], [2.73, 10.79, 41.09], [2.73, 10.79, 38.13], [5.62, 10.79, 38.13], [5.62, 10.79, 35.16], [2.73, 10.79, 35.16], [2.74, 10.77, 32.21], [5.63, 10.77, 32.22], [5.65, 10.82, 29.11], [2.78, 10.8, 29.4], [2.78, 7.76, 46.93], [5.67, 7.76, 47.05], [5.67, 7.76, 44.07], [2.78, 7.76, 44.04], [2.78, 7.76, 41.09], [5.66, 7.76, 41.09], [5.66, 7.76, 38.13], [2.78, 7.76, 38.13], [2.78, 7.76, 35.16], [5.66, 7.76, 35.16], [5.67, 7.75, 32.03], [2.78, 7.77, 32.2], [2.79, 7.89, 29.07], [5.68, 7.72, 29.03], [2.69, 13.82, 46.93], [5.58, 13.82, 47.05], [5.58, 13.82, 44.07], [2.69, 13.81, 44.04], [2.69, 13.81, 41.09], [5.57, 13.81, 41.09], [5.57, 13.81, 38.13], [2.69, 13.81, 38.13], [2.69, 13.81, 35.16], [5.57, 13.81, 35.16], [5.57, 13.82, 32.11], [2.68, 13.79, 32.25], [2.68, 13.73, 29.24], [5.56, 13.83, 29.19]], "relaxed_positions_A": [[3.4, 6.73, 6.71], [3.16, 1.84, 7.32], [6.0, 7.05, 7.48], [3.57, 3.83, 8.35], [4.31, 7.63, 8.14], [1.26, 0.66, 8.9], [4.12, 5.9, 9.01], [5.61, 3.25, 8.97], [3.93, 0.89, 9.65], [1.2, 5.45, 9.79], [2.4, 3.14, 10.05], [7.1, 7.58, 10.6], [0.67, 3.78, 10.66], [4.72, 4.4, 11.27], [5.98, 2.1, 11.48], [3.25, 6.92, 11.62], [1.54, 4.36, 12.28], [3.2, 1.72, 12.33], [5.93, 6.95, 12.46], [3.56, 3.78, 13.17], [4.22, 7.57, 13.17], [1.18, 0.62, 13.88], [3.89, 5.85, 14.02], [5.49, 3.12, 14.14], [3.84, 0.66, 14.73], [1.0, 5.5, 14.85], [2.37, 3.17, 14.99], [7.11, 7.57, 15.7], [6.44, 3.78, 15.7], [4.74, 4.4, 16.41], [6.11, 2.07, 16.56], [3.27, 6.91, 16.67], [1.62, 4.44, 17.27], [3.22, 1.72, 17.38], [5.93, 6.95, 17.53], [3.56, 3.78, 18.24], [4.22, 7.57, 18.24], [1.18, 0.62, 18.94], [3.89, 5.85, 19.09], [5.49, 3.12, 19.21], [3.84, 0.66, 19.8], [1.0, 5.5, 19.91], [2.37, 3.17, 20.06], [7.11, 7.57, 20.77], [6.44, 3.78, 20.77], [4.74, 4.42, 21.43], [6.09, 2.09, 21.63], [3.44, 6.96, 21.4], [1.62, 4.45, 22.31], [3.47, 1.36, 22.33], [5.99, 6.76, 22.76], [3.52, 3.53, 23.07], [4.17, 7.37, 23.15], [0.97, 0.39, 23.41], [3.54, 5.67, 23.82], [5.31, 3.49, 24.32], [3.55, 0.15, 24.83], [1.41, 4.98, 25.54], [2.12, 2.51, 24.43], [2.46, 14.17, 24.87], [0.81, 3.12, 25.72], [5.29, 3.83, 26.98], [0.18, 1.3, 25.85], [2.16, 2.66, 27.03], [4.74, 14.3, 6.71], [4.5, 9.41, 7.32], [7.33, 14.61, 7.48], [4.91, 11.4, 8.35], [2.98, 0.06, 8.14], [2.6, 8.23, 8.9], [5.45, 13.47, 9.01], [6.94, 10.82, 8.97], [5.26, 8.45, 9.65], [2.53, 13.01, 9.79], [3.73, 10.71, 10.05], [5.77, 0.01, 10.6], [2.01, 11.35, 10.66], [6.05, 11.97, 11.27], [7.32, 9.66, 11.48], [4.58, 14.48, 11.62], [2.88, 11.93, 12.28], [4.53, 9.29, 12.33], [7.26, 14.52, 12.46], [4.89, 11.35, 13.17], [5.55, 15.14, 13.17], [2.52, 8.19, 13.88], [5.22, 13.42, 14.02], [6.82, 10.69, 14.14], [5.18, 8.23, 14.73], [2.33, 13.07, 14.85], [3.7, 10.73, 14.99], [8.44, 15.14, 15.7], [7.78, 11.35, 15.7], [6.07, 11.97, 16.41], [7.44, 9.64, 16.56], [4.6, 14.48, 16.67], [2.95, 12.01, 17.27], [4.55, 9.29, 17.38], [7.26, 14.52, 17.53], [4.89, 11.35, 18.24], [5.55, 15.14, 18.24], [2.52, 8.19, 18.94], [5.22, 13.42, 19.09], [6.82, 10.69, 19.21], [5.18, 8.23, 19.8], [2.33, 13.07, 19.91], [3.7, 10.73, 20.06], [8.44, 15.14, 20.77], [7.78, 11.35, 20.77], [6.1, 11.87, 21.62], [7.46, 9.63, 21.6], [4.68, 14.39, 21.39], [3.03, 11.9, 22.32], [4.77, 9.11, 22.55], [7.22, 14.21, 22.67], [5.28, 11.04, 23.7], [5.42, 14.87, 23.1], [2.41, 8.02, 23.5], [4.64, 13.29, 23.95], [6.69, 9.62, 24.83], [4.78, 7.71, 24.95], [7.1, 12.18, 24.67], [3.72, 10.76, 25.36], [6.97, 7.3, 25.22], [7.76, 10.89, 26.29], [5.93, 11.09, 26.97], [2.51, 7.56, 26.85], [2.77, 13.81, 26.91], [2.78, 1.68, 46.84], [5.67, 1.68, 46.95], [5.67, 1.68, 43.98], [2.78, 1.68, 43.94], [2.77, 1.67, 41.0], [5.66, 1.67, 41.0], [5.66, 1.67, 38.03], [2.77, 1.67, 38.03], [2.77, 1.67, 35.06], [5.66, 1.67, 35.06], [5.64, 1.67, 32.14], [2.75, 1.67, 32.13], [2.7, 1.73, 29.0], [5.58, 1.67, 29.33], [5.62, 4.71, 46.84], [2.73, 4.71, 46.95], [2.73, 4.71, 43.98], [5.62, 4.7, 43.94], [5.62, 4.7, 41.0], [2.73, 4.7, 41.0], [2.73, 4.7, 38.03], [5.62, 4.7, 38.03], [5.62, 4.7, 35.06], [2.73, 4.7, 35.06], [2.72, 4.71, 32.13], [5.61, 4.71, 32.14], [5.59, 4.65, 29.07], [2.7, 4.7, 29.3], [5.53, 10.76, 46.84], [2.64, 10.76, 46.95], [2.65, 10.76, 43.98], [5.53, 10.76, 43.94], [5.53, 10.76, 41.0], [2.64, 10.76, 41.0], [2.64, 10.76, 38.03], [5.53, 10.76, 38.03], [5.53, 10.76, 35.06], [2.64, 10.76, 35.06], [2.63, 10.75, 32.17], [5.52, 10.75, 32.05], [5.61, 10.75, 29.07], [2.75, 10.74, 28.51], [2.69, 7.73, 46.84], [5.58, 7.73, 46.95], [5.58, 7.73, 43.98], [2.69, 7.73, 43.94], [2.69, 7.73, 41.0], [5.57, 7.73, 41.0], [5.57, 7.73, 38.03], [2.69, 7.73, 38.03], [2.69, 7.73, 35.06], [5.57, 7.73, 35.06], [5.58, 7.71, 32.03], [2.69, 7.8, 32.08], [2.73, 7.56, 28.94], [5.61, 7.74, 29.11], [2.6, 13.79, 46.84], [5.49, 13.79, 46.95], [5.49, 13.79, 43.98], [2.6, 13.79, 43.94], [2.6, 13.78, 41.0], [5.48, 13.78, 41.0], [5.48, 13.78, 38.03], [2.6, 13.78, 38.03], [2.6, 13.78, 35.06], [5.48, 13.78, 35.06], [5.48, 13.81, 32.07], [2.59, 13.71, 32.11], [2.58, 13.94, 29.01], [5.47, 13.78, 29.21]], "largest_force_eV_per_A": 0.141}, "notes_on_the_results": {"warnings": ["Alone, the slab of CaPtF₆ has states deep in its gap, as a face that isn't fully reconstructed does. Its bare levels, the dipole and the work may therefore be far from a real surface's, and so may the line-up where the crystals hardly bond.", "The joined cell has next to no gap in r²SCAN, so the offsets depend on how the states there are filled.", "The joined cell has rearranged, moving an atom of F in CaPtF₆ by 2.3 Å, and another search could end elsewhere.", "The crystals have begun to react or mix, and the values include that. These atoms have lost at least half of their shortest bonds to their own crystal, and are bonded to the other: 2 F of CaPtF₆ (from Pt to Ca)."]}, "run_times": ["structure search with the learned potential PET-MAD and D3 (198 atoms): 629 s on 16 vCPUs (AMD EPYC).", "r²SCAN+rVV10 potentials and edges of a bulk crystal in our DFT code, 2 runs (2 to 8 atoms): 9 to 10 s each on 16 vCPUs (AMD EPYC, Intel Xeon).", "HSE06 band edges of a bulk crystal in our DFT code, 2 runs (2 to 8 atoms): 5 to 7 s each on 16 vCPUs (AMD EPYC).", "r²SCAN+rVV10 relaxation of a slab in our DFT code, 3 runs (70 to 198 atoms): 66 to 3,494 s each on 16 vCPUs (AMD EPYC).", "r²SCAN+rVV10 single point of a slab in our DFT code, 3 runs (70 to 198 atoms): 91 to 524 s each on 16 vCPUs (Intel Xeon)."]}